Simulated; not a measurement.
{"reaction": "SiBr4 + SiCl2 → SiBr3SiBrCl2", "what": "Insertion in the gas: SiCl2 inserts into the Si–Br bond.", "about": "One reaction of two uncharged molecules in the gas. The first is a precursor for atomic layer or chemical vapour deposition, a fragment of one or the product of its earlier exchanges, and the other a co-reactant, etchant, by-product or radical that it may meet. Such reactions run where doses overlap, and are only analogues of those on a surface. The reaction was listed by rule, so the same pair may react faster in another way, and its molecules may never have been made. Each is taken as a monomer, though some, such as BH3 and many of Al's, dimerise. Formulas show which atoms are joined, and no multiple bonds.", "method": {"program": "PySCF 2.15.1, in Gaussian basis sets with density fitting. Elements beyond Kr have scalar-relativistic core potentials, and lighter ones no relativity.", "search": "The learned potential OrbMol-v2 searched each molecule's shapes, conformers and spins. It sought the path from random guesses with the bonds half made, and by drawing the free molecules together, and followed each saddle down on both sides. Isomers of one complex are taken to interconvert freely.", "structures": "The lowest few forms of each molecule and the lowest path's saddles were relaxed in ωB97X-D3(BJ), in def2-TZVP with def2-SVP on C and H. So were that path's intermediates, and the reactants' complex and the deepest one where the potential binds them by over 34 kJ/mol, in one whole spin. That functional also gave the harmonic vibrations (by finite differences), the dipoles, the Mayer bond orders and the Hirshfeld charges, whose free atoms are spherical, spin-restricted Hartree–Fock ones.", "energies": "Single points on those structures in def2-TZVPD, with no counterpoise correction. ωB97M-V is the main method, and each molecule has the spin that is lowest in it. Open shells are unrestricted, and so is a singlet saddle, pair's complex or molecule with a partly filled d shell, where ωB97X-D3(BJ) finds that lower. Those states were tested for stability only in that functional, from which the others start. The d⁰ molecules of Cr, Ru and Os were tested too, unless a doubt says otherwise, but are taken as open shells only where all four functionals prefer that by 8 kJ/mol or more, since exact exchange favours it. Other singlet molecules are restricted and untested. r²SCAN has no exact exchange, and usually puts barriers too low. Spin–orbit coupling is left out, but for the levels of free O, OH and halogen atoms, which are from separate first-order PBE0 runs in our DFT code.", "CCSD(T)": "On restricted Hartree–Fock orbitals with a frozen core, in def2-TZVPP, plus MP2's change on going to def2-QZVPP. It isn't extrapolated to a complete basis. Transition metals' outer s and p shells, and the d shells of Ga to Br and In to I, are correlated in these valence bases with no counterpoise correction, which overbinds their saddles and complexes (by up to 26 kJ/mol, or 39%, in a few tests in MP2).", "thermal_terms": "Ideal gases at 1 bar, of rigid rotors with unscaled harmonic vibrations, each in one conformer. The entropy of modes under about 100 cm⁻¹ is damped by Grimme's formula. All the methods share these terms.", "rates": "Transition-state theory from the free reactants over each saddle, with Eckart's tunnelling. That is in series with their meeting, as hard spheres 5 Å across, and with the products' parting, by detailed balance with such a meeting (or for a single product, with its falling apart at kT/h). They're forward rates, in the limit of high pressure, with any complex in a steady state. An error of 10 kJ/mol changes one eightfold at 300 °C. The shared entropies' error can be tenfold too, and isn't in the spread."}, "known_errors": ["Against measurements on small molecules, ωB97M-V missed three of our five marks. Its reaction enthalpies are off by 7 kJ/mol on average (8%) in 27 cases with no transition metal, which passed, and by 20 (24%) in 14 with one, which missed. Its 16 rates of abstraction are off threefold on average, which passed. Its 12 other rates are off twentyfold, and their changes between like cases by 106%, which missed. The worst are its only two of transition metals: Ti(NMe2)4 with NH3 is ten million times too slow, for no known reason, and Fe(CO)4 with H2, which changes spin, 20,000 times too fast. Its 20 activation energies are off by 7 kJ/mol (42%), which missed. In that order CCSD(T), which lacks that Ti case, is off by 6%, 16%, elevenfold, eightfold and 21%. Four more cases have no calculated rate. Nearly all the rates are of silanes and germanes, and none is of Mo, W, Ru, Rh or Ir, nor of an exchange between centres, a silylation, an addition to an oxo or a transfer of O.", "In 47 random cases with a rate, most of them small, a separate search from other random starts gave one over ten times higher in 1 (2%), by 300,000 times, and over ten times lower in 2.", "DFT refines only the potential's lowest saddle for a stage, unless that fails. "], "molecules": {"SiBr4": {"spin": "singlet", "reacting_bonds": ["Si–Br 2.18 Å, order 1.26"], "charges_e": ["Si +0.25"], "dipole_D": 0.01, "symmetry_number": 12}, "SiCl2": {"spin": "singlet", "dipole_D": 0.89, "symmetry_number": 2}, "SiBr3SiBrCl2": {"spin": "singlet", "reacting_bonds": ["Si–Si 2.30 Å, order 0.91", "Si–Br 2.19 Å, order 1.23"], "charges_e": ["Si +0.18", "Si +0.22"], "dipole_D": 0.14, "symmetry_number": 1}}, "the_parted_bond_in_the_product": "Si–Br 3.65 Å, order 0.03", "reaction_enthalpy_at_298_K_kJ_mol": {"ωB97M-V": -140.0, "PW6B95-D3(BJ)": -152.1, "PBE0-D3(BJ)": -169.8, "r²SCAN-D4": -167.7, "CCSD(T)": -152.6, "range": "29.8 kJ/mol, 19% of their mean size", "signs": "agree"}, "of_which_zero_point_kJ_mol": 5.9, "reaction_entropy_at_298_K_J_mol_K": -159.4, "ωB97M-V_reaction_free_energy_at_1_bar_kJ_mol": {"100 °C": -79.4, "200 °C": -61.9, "300 °C": -44.4, "400 °C": -26.8}, "paths": [{"whole_spin": "singlet", "tries": 192, "path": "The lowest found. A lower one may exist.", "stages": [{"saddle_between": "the reactants' complex and the product, by descents in DFT", "imaginary_mode_cm-1": "176i", "enthalpy_over_the_free_reactants_at_298_K_kJ_mol": {"ωB97M-V": 44.7, "PW6B95-D3(BJ)": 28.1, "PBE0-D3(BJ)": 18.5, "r²SCAN-D4": 23.0, "CCSD(T)": 45.1, "range": "26.6 kJ/mol, 83% of their mean size", "signs": "agree"}, "of_which_zero_point_kJ_mol": 2.1, "entropy_at_298_K_J_mol_K": -166.8, "parting": ["Si–Br 2.29 Å, order 0.95"], "forming": ["Si–Si 2.61 Å, order 0.55", "Si–Br 2.67 Å, order 0.44"], "charge_on_the_first_reactants_atoms_e": -0.01, "structure_Å": "Br 0.00 0.00 0.00; Si -1.23 -1.85 0.57; Br -3.19 -2.06 -0.40; Br -0.04 -3.32 -0.61; Br -0.92 -2.64 2.61; Cl -3.10 1.83 0.62; Si -2.08 0.38 1.64; Cl -1.16 1.34 3.19"}]}], "rates": {"°C": [100, 200, 300, 400], "log10_rate_constant_cm3_per_molecule_and_s": {"ωB97M-V": [-21.5, -20.1, -19.2, -18.5], "PW6B95-D3(BJ)": [-19.2, -18.3, -17.7, -17.2], "PBE0-D3(BJ)": [-17.8, -17.2, -16.8, -16.5], "r²SCAN-D4": [-18.5, -17.7, -17.2, -16.8], "CCSD(T)": [-21.6, -20.2, -19.2, -18.6], "range": [3.8, 3.0, 2.4, 2.1]}, "ωB97M-V_log10_chance_per_collision": [-11.9, -10.6, -9.7, -9.0], "ωB97M-V_limited_at_300_°C_by": "a saddle", "ωB97M-V_tunnelling_factor_at_the_highest_saddle": [1.0, 1.0, 1.0, 1.0]}, "doubts": ["A single product has to lose its energy in collisions, so at a reactor's low pressure the rate can be far lower, or the product may fall apart in another way."], "run_times": ["search over shapes, conformers and spins, with the learned potential OrbMol-v2, 3 runs (3 to 8 atoms): 10 to 22 s each on 4 vCPUs (AMD EPYC).", "ωB97X-D3(BJ) relaxations and vibrations, and single points in four functionals, in PySCF (5 atoms): 312 s on 8 vCPUs (AMD EPYC).", "ωB97X-D3(BJ) relaxations and vibrations, and single points in four functionals, in PySCF (3 atoms): 74 s on 4 vCPUs (AMD EPYC).", "ωB97X-D3(BJ) relaxations and vibrations, and single points in four functionals, in PySCF (8 atoms): 668 s on 16 vCPUs (AMD EPYC).", "search for a reaction's path, with the learned potential OrbMol-v2, 2 runs (8 atoms): 164 to 241 s each on 16 vCPUs (AMD EPYC).", "ωB97X-D3(BJ) saddle search and vibrations, and single points in four functionals, in PySCF (8 atoms): 2,334 s on 16 vCPUs (AMD EPYC).", "CCSD(T) in a triple-zeta basis, and MP2 in that and a quadruple-zeta one, in PySCF, 2 runs (8 atoms): 3,155 to 4,245 s each on 32 vCPUs (AMD EPYC).", "CCSD(T) in a triple-zeta basis, and MP2 in that and a quadruple-zeta one, in PySCF (5 atoms): 351 s on 16 vCPUs (AMD EPYC).", "CCSD(T) in a triple-zeta basis, and MP2 in that and a quadruple-zeta one, in PySCF (3 atoms): 32 s on 4 vCPUs (AMD EPYC)."]}